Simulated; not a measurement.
{"property": "local vibrational modes of a defect", "host": "tetragonal SrTiO₃", "formula": "SrTiO3", "defect": "Mg on a site of Ti paired with an interstitial H", "symbol": "Mg_Ti–H_i", "charge": "-1", "space_group_of_the_host": "I4/mcm", "series": ["Local modes of an interstitial H paired with another defect, in tetragonal SrTiO₃", "Local modes of Mg_Ti–H_i in tetragonal SrTiO₃, by charge", "Local modes of Mg_Ti–H_i(-1) across hosts"], "method": "Every value is calculated by DFT, and not measured, in the plane-wave PAW program VASP 6.6.1, and is in the meta-GGA r²SCAN unless it's under another method's name. The cell has 70 sites, on the lattice of r²SCAN in our DFT code, with one mean-value k-point, a cutoff of 500 eV and the PAW files H_GW, Mg, O_GW_new, Sr_sv_GW and Ti_sv_GW. Its charge has a uniform background, and its forces no correction for that. Each run began with a rough one in PBEsol, from neutral atoms, whose mismatch in charge can set off a BRMIX warning there. The form and spin that it starts from were the lowest at this charge in HSE06, in a search of many sites, shapes and spins in our DFT code, on an earlier build, in which this charge is stable for some Fermi levels. That leaves out states whose carrier spreads into the host's bands. Such a search misses a lower form in about 4% of cases. r²SCAN relaxed that start, and moved each light atom (H#2 and Mg#1) by ±0.02 Å along three axes. The other force constants began as the perfect supercell's in r²SCAN, with guessed springs for new bonds. Those that a local mode needs were then calculated, by further moves along it, until at least 95% of it lay along calculated moves. That analysis is by our own code. To compare methods, the screened hybrid HSE06 and the GGAs PBEsol and RPBE were each set to relax the defect in that cell, and to move it there along the highest of those modes, up to three (only the highest of a degenerate set), allowing for a small change in their shape. All keep that one lattice. Each method's own would change its values. A stretch's anharmonic levels solve Schrödinger's equation on r²SCAN's curve along that mode alone. That leaves out its coupling to bends, rotation and the neighbours' own motion, which matters most for H between two atoms or in a strong hydrogen bond. There is no dispersion term, spin–orbit coupling, temperature or zero-point expansion of the lattice.", "lab_check": "For modes of H, r²SCAN passed a check against 43 measured lines, mostly stretches, in Si, Ge, III–V and II–VI compounds and oxides. Taking the anharmonic fundamental where one is given, it was 3.3% off on average and 12% at worst, and its changes between defects in one host were 15% off, with the right sign in all 61 that were over 3%. Ten of those stretches have only a harmonic value, which was 5% too high on average. With the same anharmonic shifts, HSE06 was about 4% off (mostly too high), PBEsol 6% (mostly too low) and RPBE 3%. For modes of heavier atoms, r²SCAN passed a check against 45 measured lines in semiconductors, with none in an oxide. It found no mode for one. Its harmonic values of the rest were 2.0% off on average and 9% at worst, and its changes between defects in one host were 8% off, with the right sign in 269 of the 270 that were over 3%. HSE06 was about 2% off, and PBEsol and RPBE 3 to 4% too low. Over both H and heavier atoms, 45 isotope shifts were 4.6% off. Most of the measured lines were read in abstracts, reviews and tables, and no mode in a gap of the host's bands was among them.", "known_error": "In 95 defects in oxides, nitrides and other crystals with wide gaps, a cell of about twice this size changed local modes by 0.5% on average and 2.6% at most, but for one that relaxed otherwise. A 2×2×2 k-mesh changed those of about 120 defects by 0.2% on average and 3% at most. Harder PAW files at 950 eV changed 115 defects' modes by 0.5% on average and 7% at most. Moving every atom changed three defects' by at most 0.2%. A mode near a band's edge can count as local in one cell and not in another, and one can be missed if it's weakly localised, above all in a gap, or if it lies mostly on a displaced neighbour. Under 1,000 cm⁻¹ HSE06's values, which come from its forces, are now and then rough. ", "definitions": "A local mode here lies outside the perfect crystal's phonon bands (over 1% above their top, or in a gap and 2.5% clear of them), and has at least 30% of its kinetic energy on the light atoms and their neighbours. The defect's other atoms may have modes of their own, which are given apart, and only where they were calculated and lie over 2% above the bands. The point group is that of the atoms within about 3 Å of the defect, to 0.05 Å. Modes that it makes degenerate are given as one, at their mean, since the cell's shape and its k-points can split them, and can lower the point group too. Wavenumbers are harmonic unless they're called anharmonic, and are for each element's commonest isotope. Whether a mode shows in infrared absorption or Raman scattering isn't calculated. A light atom's force constants and own wavenumbers are with every other atom held, along its three principal axes, and aren't lines of a spectrum. Its quartiles are those of the wavenumbers among which its kinetic energy along that axis is shared once all atoms move. Inside the host's bands these are rough, since they rest mostly on the perfect crystal's force constants, and are no sharp lines. A small v is a vacancy.", "notes": ["In r²SCAN the perfect supercell has unstable modes, down to 100i cm⁻¹, so the host may itself distort about the defect."], "structure_in_r²SCAN": {"shape": "One Mg lies on a 6-fold site of Ti, with 6 O at 1.97 to 2.07 Å and 1 H at 2.00 Å. One H lies between the sites, with 1 O at 0.97 Å. Those two atoms are 2.00 Å apart.", "point_group": "Cs", "atoms_Å": {"Mg#1": "0.000 0.000 0.000", "H#2": "-0.559 -0.563 -1.841", "O#3": "0.118 0.098 -2.069", "O#4": "-1.426 -1.430 -0.458", "O#5": "-0.225 -0.194 1.945", "O#6": "1.407 1.403 0.122", "O#7": "-1.453 1.405 -0.093", "O#8": "1.395 -1.464 -0.057", "Sr#9": "0.029 -2.898 -2.140", "Sr#10": "-2.902 0.030 -2.131"}, "largest_force_left_eV/Å": 0.007}, "electrons_in_r²SCAN": {"net_spin_μB": 0, "least_gap_within_one_spin_at_the_k_point_eV": 2.9, "energies_of_other_net_spins_above_it_unrelaxed_eV": {"2 μB": 2.89}}, "top_of_the_host's_phonon_bands_in_r²SCAN": "837 cm⁻¹, from the force constants of a perfect cell of 130 sites. Those lack the long-range field of the longest longitudinal optical waves, which may lie higher, or in a gap. Without that field a gap among the optical bands can also close, and a mode in it then isn't listed.", "local_modes": [{"r²SCAN_wavenumber_cm⁻¹": 3485, "degeneracy": 1, "lies": "317% above the host's phonon bands", "motion": "It mainly stretches O#3–H#2.", "shares_of_its_kinetic_energy": {"H#2": 0.94, "O#3": 0.06}, "moves_for_a_longest_of_1": {"H#2": "-0.70 -0.69 0.19", "O#3": "0.04 0.04 -0.01"}, "changes_of_bonds_with_those_moves": {"H#2–O#3": 1.06, "Mg#1–H#2": 0.22, "H#2–Sr#9": -0.47, "H#2–Sr#10": -0.49}, "direction_of_H#2's_move": "79° from the c axis", "isotopes_in_r²SCAN": [{"change": "D in place of H at H#2", "wavenumber_cm⁻¹": 2538, "shift_cm⁻¹": -946.6, "ratio_of_H's_to_D's": 1.373}, {"change": "¹⁸O in place of ¹⁶O at O#3", "wavenumber_cm⁻¹": 3473, "shift_cm⁻¹": -11.6}], "anharmonic_in_r²SCAN": {"fundamental_cm⁻¹": "not given, as the stretch pulls on the neighbours too hard for one coordinate to describe it, which makes its harmonic value rough too", "change_in_O#3–H#2_in_Å_and_energy_in_eV": ["-0.257 2.960", "-0.128 0.495", "0.000 0.000", "0.128 0.254", "0.257 0.746", "0.385 1.242", "0.514 1.647"]}, "by_method_cm⁻¹": {"r²SCAN": 3485, "HSE06": 3580, "PBEsol": 3249, "RPBE": 3404}, "methods'_range_as_%_of_their_mean": 9.7}, {"r²SCAN_wavenumber_cm⁻¹": 987, "degeneracy": 1, "lies": "18% above the host's phonon bands", "motion": "H#2 moves across its bond to O#3: a bend, or wag.", "shares_of_its_kinetic_energy": {"H#2": 0.88, "Mg#1": 0.03, "O#4": 0.03}, "moves_for_a_longest_of_1": {"H#2": "0.07 -0.36 -0.93"}, "changes_of_bonds_with_those_moves": {"Mg#1–H#2": 0.97, "H#2–Sr#9": -0.49}, "direction_of_H#2's_move": "22° from the c axis", "isotopes_in_r²SCAN": [{"change": "D in place of H at H#2", "no_value": "It then mixes with other modes, or no longer counts as local."}, {"change": "²⁶Mg in place of ²⁴Mg at Mg#1", "wavenumber_cm⁻¹": 986, "shift_cm⁻¹": -1.2}], "by_method_cm⁻¹": {"r²SCAN": 987, "HSE06": 995, "PBEsol": 974, "RPBE": 952}, "methods'_range_as_%_of_their_mean": 4.4}, {"r²SCAN_wavenumber_cm⁻¹": 972, "degeneracy": 1, "lies": "16% above the host's phonon bands", "motion": "H#2 moves across its bond to O#3: a bend, or wag.", "shares_of_its_kinetic_energy": {"H#2": 0.96}, "moves_for_a_longest_of_1": {"H#2": "0.71 -0.64 0.27"}, "changes_of_bonds_with_those_moves": {"Mg#1–H#2": -0.28, "H#2–Sr#9": -0.77, "H#2–Sr#10": 0.88}, "direction_of_H#2's_move": "74° from the c axis", "isotopes_in_r²SCAN": [{"change": "D in place of H at H#2", "no_value": "It then mixes with other modes, or no longer counts as local."}], "by_method_cm⁻¹": {"r²SCAN": 972, "HSE06": 979, "PBEsol": 997, "RPBE": 963}, "methods'_range_as_%_of_their_mean": 3.4}], "light_atoms_in_r²SCAN": [{"atom": "H#2", "neighbours_Å": {"O#3": 0.973, "Mg#1": 2.004, "Sr#9": 2.427, "Sr#10": 2.435}, "nearest_N_O_or_F_that_it_faces": "O#4, at 1.85 Å from it and 2.70 Å from O#3, with an angle of 145° at the H", "principal_axes": [{"axis": "-0.70 -0.69 0.19", "force_constant_eV/Å²": 42.3, "own_wavenumber_cm⁻¹": 3380, "quartiles_cm⁻¹": [3480, 3480, 3480]}, {"axis": "-0.66 0.73 0.19", "force_constant_eV/Å²": 3.43, "own_wavenumber_cm⁻¹": 962, "quartiles_cm⁻¹": [970, 970, 970]}, {"axis": "0.27 -0.01 0.96", "force_constant_eV/Å²": 3.26, "own_wavenumber_cm⁻¹": 938, "quartiles_cm⁻¹": [970, 990, 990]}], "harmonic_zero_point_energy_saved_by_D_meV": 93}, {"atom": "Mg#1", "neighbours_Å": {"O#5": 1.967, "O#6": 1.991, "H#2": 2.004, "O#8": 2.023, "O#7": 2.023, "O#4": 2.071, "O#3": 2.074}, "principal_axes": [{"axis": "0.16 0.14 0.98", "force_constant_eV/Å²": 16.3, "own_wavenumber_cm⁻¹": 430, "quartiles_cm⁻¹": [340, 400, 430]}, {"axis": "0.45 0.87 -0.20", "force_constant_eV/Å²": 12.9, "own_wavenumber_cm⁻¹": 383, "quartiles_cm⁻¹": [350, 380, 390]}, {"axis": "0.88 -0.47 -0.08", "force_constant_eV/Å²": 12.8, "own_wavenumber_cm⁻¹": 380, "quartiles_cm⁻¹": [330, 380, 390]}]}], "bonds_by_method_Å": {"H#2–O#3": {"r²SCAN": 0.973, "HSE06": 0.969, "PBEsol": 0.993, "RPBE": 0.98}, "H#2···O#4": {"r²SCAN": 1.848, "HSE06": 1.856, "PBEsol": 1.803, "RPBE": 1.853}, "mean from Mg#1 to O#5, O#6, O#8 and O#7": {"r²SCAN": 2.001, "HSE06": 2.011, "PBEsol": 2.007, "RPBE": 2.0}}, "host_crystal": {"primitive_cell_Å": ["-5.5178 0.0000 0.0000", "0.0000 -5.5178 0.0000", "2.7589 2.7589 3.9129"], "supercell_matrices": {"70 sites": [[0, -1, 1], [2, 0, 1], [1, 2, 2]]}}, "run_times": ["r²SCAN relaxation, force constants and local modes, in VASP, in the small cell (71 atoms): 2,727 s on 16 vCPUs (AMD EPYC).", "HSE06 relaxation and displacements, in VASP, in the small cell (71 atoms): 4,557 s on 32 vCPUs (Intel Xeon).", "PBEsol relaxation and displacements, in VASP, in the small cell (71 atoms): 1,202 s on 16 vCPUs (Intel Xeon).", "RPBE relaxation and displacements, in VASP, in the small cell (71 atoms): 1,032 s on 16 vCPUs (Intel Xeon).", "r²SCAN single point at another spin, in VASP, in the small cell (71 atoms): 276 s on 16 vCPUs (AMD EPYC)."]}